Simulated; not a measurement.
{"series": "Adsorption of the hydrides of Si, P, S and Cl on bare β-Si₃N₄(0001)", "what_changes": "the element", "about": "These values are gathered from the members' own records, and the series may have further members that aren't given here. A pair of members is compared in the methods that have both. The methods disagree on it if two put it in opposite orders, each by more than any stated margin, and it's otherwise too close to tell if one is within that margin. Signs are counted likewise. A percentage is null where the mean size is within the margin. Agreement between methods doesn't show that they're right.", "quantities": [{"quantity": "adsorption energy, in eV", "methods_and_checks": ["Plane-wave PAW DFT, with one adsorbate in a periodic slab's cell. A learned potential proposed the poses, r²SCAN+rVV10 relaxed the best, and the other functionals took its lowest structure, which they relaxed again on metals and left as it was elsewhere, so another form may be lower in them. Each value is for the lowest structure found in which the adsorbate stays whole, counted from the clean slab and the free adsorbate, and is negative for binding. A member that reacted in every start, or in effect in its lowest structure, is missing. Reactions weren't searched for and no barrier was calculated, so a member with no remark on a lower product may be only metastable too. Members can also differ in their cell, as each one's coverage shows, and unlike surfaces in their slab's thickness and in how fully they're ended."], "members": [{"member": "SiH4", "note": "0.7 per nm²; H bonded to the surface's Si at 1.64 Å; counted from a metastable form of the clean slab; the search also met a lower product of a reaction, at -3.94 eV in r²SCAN+rVV10; its class is unchecked against measurements", "r²SCAN+rVV10": -0.98, "rev-vdW-DF2": -0.9, "RPBE-D3": -0.84, "HSE06-D3": -1.09, "ωB97M-V": -0.97}, {"member": "PH3", "note": "0.7 per nm²; P bonded to the surface's Si at 2.33 Å; counted from a metastable form of the clean slab; the search also met a lower product of a reaction, at -2.17 eV in r²SCAN+rVV10; its class is unchecked against measurements", "r²SCAN+rVV10": -1.86, "rev-vdW-DF2": -1.71, "RPBE-D3": -1.64, "HSE06-D3": -2.01, "ωB97M-V": -1.79}, {"member": "H2S", "note": "0.7 per nm²; S bonded to the surface's Si at 2.31 Å; counted from a metastable form of the clean slab; the search also met a lower product of a reaction, at -3.35 eV in r²SCAN+rVV10; its class is unchecked against measurements", "r²SCAN+rVV10": -1.53, "rev-vdW-DF2": -1.42, "RPBE-D3": -1.34, "HSE06-D3": -1.61, "ωB97M-V": -1.47}, {"member": "HCl", "note": "0.7 per nm²; Cl bonded to the surface's Si at 2.35 Å; counted from a metastable form of the clean slab; the search also met a lower product of a reaction, at -3.63 eV in r²SCAN+rVV10; its class is unchecked against measurements", "r²SCAN+rVV10": -0.77, "rev-vdW-DF2": -0.67, "RPBE-D3": -0.57, "HSE06-D3": -0.79, "ωB97M-V": -0.74}], "agreement": {"margin": 0.05, "all methods": {"on_each_member's_sign": {"agree": 4, "disagree": 0}, "on_each_pair's_order": {"agree": 6, "disagree": 0}}, "rev-vdW-DF2 against r²SCAN+rVV10": {"on_each_member's_sign": {"agree": 4, "disagree": 0}, "on_each_pair's_order": {"agree": 6, "disagree": 0}, "mean_difference": 0.11, "mean_absolute_difference_as_percent_of_the_mean_size": 8.6, "mean_absolute_difference_in_changes_between_members_as_percent_of_their_mean_size": 5.8}, "RPBE-D3 against r²SCAN+rVV10": {"on_each_member's_sign": {"agree": 4, "disagree": 0}, "on_each_pair's_order": {"agree": 6, "disagree": 0}, "mean_difference": 0.188, "mean_absolute_difference_as_percent_of_the_mean_size": 14.6, "mean_absolute_difference_in_changes_between_members_as_percent_of_their_mean_size": 6.5}, "HSE06-D3 against r²SCAN+rVV10": {"on_each_member's_sign": {"agree": 4, "disagree": 0}, "on_each_pair's_order": {"agree": 6, "disagree": 0}, "mean_difference": -0.09, "mean_absolute_difference_as_percent_of_the_mean_size": 7.0, "mean_absolute_difference_in_changes_between_members_as_percent_of_their_mean_size": 11.0}, "ωB97M-V against r²SCAN+rVV10": {"on_each_member's_sign": {"agree": 4, "disagree": 0}, "on_each_pair's_order": {"agree": 6, "disagree": 0}, "mean_difference": 0.0425, "mean_absolute_difference_as_percent_of_the_mean_size": 3.3, "mean_absolute_difference_in_changes_between_members_as_percent_of_their_mean_size": 5.5}}}]}